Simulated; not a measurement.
{"formula": "Sr7Ni", "space_group": "C2/c", "property": "orbital make-up of the electronic states", "method": {"name": "r²SCAN, with Löwdin's projections of the states", "program": "our DFT code", "known_error": "In our tests on 61 crystals, our DFT code and VASP agreed within 0.05 eV on a centre and 1 point on a share nine times in ten, but another choice of orbitals often changes a share by 10 to 60% of itself, and typically moves a centre by 0.1 eV, or by 0.3 for an early metal's d and 0.7 for a metal's p."}, "notes": ["Our DFT code projects the states on free atoms' orbitals, made orthogonal by Löwdin's method, and our own script averages over energy, so counts and shares are approximate.", "The remaining notes are on the crystal's structure and ground state.", "r²SCAN can give a metal moments that are too large, or that the real one lacks, and can choose the wrong order."], "caution": "Some of these results are doubtful; see the notes after them.", "structure": {"cell": {"a": 14.855, "b": 7.438, "c": 14.713, "beta": 102.35}, "sites": [["Sr", "4e", 0, 0.0899, 0.25], ["Sr", "8f", 0.077, 0.4091, 0.8952], ["Sr", "8f", 0.1472, 0.072, 0.5353], ["Sr", "8f", 0.2143, 0.4115, 0.1722], ["Ni", "4c", 0.25, 0.25, 0]], "relaxed_in": "r²SCAN", "starting_structure": "a guess, made by putting other elements into another crystal's structure, and relaxing or resizing it with learned potentials"}, "values": {"filled_shells": null, "shares_at_the_fermi_level_percent": null}, "ground_state": {"method": "r²SCAN", "program": "our DFT code", "energy_above_hull_meV_per_atom": 12, "magnetic_order": "ferromagnetic", "kind_of_order_is_decided_in_this_method": false}, "notes_on_the_results": {"notes": ["A run for this analysis departs from the ground state's: a moment differs by 0.47 μB. So one of the two isn't converged, or they are in different states. For that reason its figures, which follow, don't count as the crystal's values. Filled states per atom, of the shells that this analysis covers, with their centre, and in brackets their mean energies around the 10% and the 90% mark: Ni 3d, 9.2 electrons at −1.48 eV (−1.58 to −1.31). Energies are from the Fermi level, and states are counted down to −12 eV. A shell may have gaps between its marks, and a little weight in a distant band can pull either one far out.", "A run for this analysis departs from the ground state's: a moment differs by 0.47 μB. So one of the two isn't converged, or they are in different states. For that reason its figures, which follow, don't count as the crystal's values. States at the Fermi level, per eV and per atom of each element: Sr 4d 0.609 and Ni 3d 0.106. So the states there are 75% Sr 4d, 2% Ni 3d and 23% in other orbitals. The d shell of Sr is wide enough to take in part of its neighbours' states, so its share can be too high. All the states, of both spins, per eV and atom: 0.709 at the Fermi level. Below it they average 0.759 over 0.3 eV and 1.164 over 1.5 eV, and above it 0.943 and 1.396. Within 1.5 eV of the Fermi level, and averaged over about 0.1 eV, that density is highest (5.47) at the lower end of that range. It is lowest (0.69) at −0.25 eV."]}, "run_times": {"this_property": ["Our DFT code, r²SCAN single point with density of states, 8 runs (16 atoms, 500-point k-mesh for the density of states, spin-polarised): from 12 min (108 k-points) to 24 min (256 k-points) on 16 vCPUs (AMD EPYC), summing to 2.2 h.", "Of these, the runs added for the analysis of the shells (methods run: r²SCAN) used 18 vCPU-hours.", "Of these, the runs added for the analysis of the Fermi level (methods run: r²SCAN) used 17 vCPU-hours.", "A calculation may also rest on runs that weren't added for it."]}}